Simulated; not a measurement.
{"material": "amorphous Mg₅₅Al₃₃Ti₇Si₅ oxide", "family": "silicate, aluminate and oxynitride glasses", "design": {"Al": 33, "Mg": 55, "Sr": 0, "La": 0, "Y": 0, "Sc": 0, "Ta": 0, "Ti": 7, "nitrogen": 0}, "nominal_atomic_percent": {"Mg": 24.07, "Al": 14.44, "Ti": 3.06, "Si": 2.19, "O": 56.24}, "method": "One small cell of this glass, which a learned potential quenched from the melt. r²SCAN in the DFT code relaxed the atoms without spin, in a cell whose volume the potential had set, and HSE06 was run on the result. A gap lies between a cell's highest filled and lowest empty levels at Γ, so tail and defect states count. The formation energy is from the elements' crystals and O₂ and N₂ molecules, with no correction. The quench is many orders of magnitude faster than any real melt's, and the glass has no hydrogen or pores, so a deposited film may be denser or lighter. This composition may crystallise or unmix when it is really melted.", "check_against_measurements": "None of these values has been checked against measurements.", "atoms_in_the_cell": {"Al": 12, "Mg": 20, "O": 46, "Si": 2, "Ti": 2}, "shows_crystalline_order": false, "formation_energy_ev_per_atom": -2.976, "r2scan_gap_ev": 3.536, "hse06_gap_ev": 4.864, "relaxation": {"converged": true, "steps": 8, "energy_change_ev": -0.127, "largest_force_left_ev_per_angstrom": 0.032}, "structure_from_the_learned_potential": {"cubic_cell_side_angstrom": 9.854, "positions_angstrom": {"Al": [[4.632, 9.325, 5.926], [7.994, 9.495, 2.681], [6.446, 1.488, 1.537], [3.079, 0.015, 3.274], [9.385, 8.343, 9.831], [4.438, 6.541, 5.812], [6.712, 1.649, 6.488], [1.269, 4.789, 1.496], [4.592, 6.005, 8.908], [6.188, 4.487, 1.596], [4.46, 1.299, 8.634], [1.641, 2.916, 8.908]], "Mg": [[7.691, 6.474, 8.398], [2.48, 1.662, 6.187], [2.122, 7.972, 0.99], [4.808, 2.435, 4.18], [9.153, 2.605, 0.961], [5.037, 8.277, 1.107], [9.394, 0.709, 8.118], [2.646, 4.594, 6.173], [3.25, 6.133, 2.823], [3.003, 8.695, 8.291], [3.699, 2.833, 1.291], [8.46, 3.241, 3.603], [6.96, 4.366, 5.915], [1.851, 7.568, 5.281], [9.427, 7.04, 2.747], [9.674, 2.928, 6.357], [6.351, 9.106, 8.641], [1.182, 6.259, 8.772], [7.464, 8.416, 5.44], [1.827, 2.92, 3.405]], "O": [[7.499, 3.645, 0.592], [4.506, 9.472, 9.375], [1.302, 6.478, 1.96], [5.217, 6.17, 2.123], [3.426, 8.401, 2.351], [1.338, 4.485, 9.636], [6.327, 9.609, 1.939], [0.256, 2.087, 4.501], [0.168, 3.717, 2.338], [1.55, 9.475, 4.227], [0.145, 6.897, 4.579], [3.06, 6.107, 4.75], [1.194, 8.599, 9.223], [7.602, 7.72, 3.413], [8.18, 2.085, 7.326], [3.447, 8.036, 6.446], [3.091, 3.063, 4.951], [4.161, 5.515, 7.266], [1.578, 3.158, 7.168], [3.164, 6.89, 9.483], [6.013, 1.609, 9.686], [0.969, 6.009, 6.802], [7.159, 4.702, 7.806], [5.951, 7.172, 9.068], [9.28, 8.743, 1.694], [5.468, 2.459, 7.498], [8.248, 9.175, 8.82], [2.832, 1.5, 2.443], [7.328, 4.958, 2.944], [8.67, 9.725, 4.438], [2.801, 4.291, 2.207], [5.213, 4.53, 9.83], [6.314, 9.761, 6.62], [0.34, 1.885, 9.406], [3.683, 0.55, 7.177], [8.937, 4.541, 5.449], [5.548, 7.827, 5.106], [4.265, 0.464, 4.517], [5.652, 5.382, 5.003], [8.082, 1.513, 2.264], [8.224, 6.905, 6.493], [3.229, 2.322, 9.345], [0.61, 0.506, 6.448], [6.705, 2.583, 4.995], [9.216, 6.625, 9.558], [5.482, 2.861, 2.252]], "Si": [[9.474, 6.057, 5.853], [0.271, 0.474, 4.852]], "Ti": [[6.504, 3.415, 8.853], [6.312, 6.408, 3.607]]}}, "structure_relaxed_by_dft": {"cubic_cell_side_angstrom": 9.854, "positions_angstrom": {"Al": [[4.615, 9.326, 5.917], [8.013, 9.511, 2.677], [6.469, 1.526, 1.533], [3.049, 0.016, 3.266], [9.359, 8.35, 9.826], [4.44, 6.55, 5.802], [6.763, 1.611, 6.477], [1.281, 4.797, 1.495], [4.562, 6.058, 8.891], [6.162, 4.476, 1.632], [4.478, 1.301, 8.635], [1.651, 2.934, 8.895]], "Mg": [[7.698, 6.441, 8.395], [2.503, 1.671, 6.175], [2.089, 8.01, 0.982], [4.81, 2.445, 4.199], [9.16, 2.634, 0.937], [5.021, 8.363, 1.134], [9.472, 0.654, 8.107], [2.669, 4.596, 6.165], [3.233, 6.15, 2.826], [2.982, 8.744, 8.286], [3.659, 2.799, 1.313], [8.475, 3.192, 3.613], [6.938, 4.318, 5.939], [1.844, 7.574, 5.32], [9.445, 7.057, 2.741], [9.69, 2.953, 6.365], [6.351, 9.098, 8.617], [1.159, 6.271, 8.784], [7.436, 8.408, 5.423], [1.819, 2.925, 3.418]], "O": [[7.446, 3.629, 0.609], [4.515, 9.475, 9.374], [1.307, 6.49, 1.939], [5.229, 6.154, 2.171], [3.417, 8.407, 2.336], [1.337, 4.495, 9.637], [6.346, 9.644, 1.945], [0.287, 2.058, 4.537], [0.169, 3.728, 2.343], [1.529, 9.435, 4.183], [0.153, 6.868, 4.57], [3.052, 6.118, 4.758], [1.161, 8.629, 9.212], [7.598, 7.706, 3.405], [8.282, 1.952, 7.201], [3.455, 8.033, 6.467], [3.101, 3.076, 4.943], [4.166, 5.516, 7.258], [1.594, 3.157, 7.153], [3.143, 6.923, 9.48], [6.005, 1.639, 9.694], [0.951, 6.026, 6.81], [7.215, 4.632, 7.829], [5.959, 7.173, 9.025], [9.291, 8.75, 1.694], [5.532, 2.453, 7.489], [8.233, 9.211, 8.843], [2.766, 1.489, 2.433], [7.329, 4.905, 2.975], [8.669, 9.724, 4.449], [2.804, 4.296, 2.213], [5.175, 4.592, 0.002], [6.297, 9.743, 6.605], [0.355, 1.895, 9.39], [3.693, 0.566, 7.18], [8.925, 4.54, 5.467], [5.521, 7.827, 5.068], [4.225, 0.471, 4.517], [5.663, 5.378, 5.025], [8.105, 1.54, 2.267], [8.211, 6.904, 6.488], [3.25, 2.351, 9.334], [0.702, 0.391, 6.44], [6.706, 2.56, 4.982], [9.2, 6.635, 9.568], [5.447, 2.861, 2.262]], "Si": [[9.464, 6.062, 5.853], [0.288, 0.439, 4.87]], "Ti": [[6.394, 3.476, 8.899], [6.344, 6.366, 3.62]]}}, "run_times": ["a learned potential's quench at 7 K/ps in LAMMPS, 4 melts to a run, 4 runs (400 to 402 atoms): 3,496 to 4,236 s each on 4 vCPUs (AMD EPYC).", "a learned potential's quench of 6 small cells in LAMMPS (80 atoms): 258 s on 4 vCPUs (AMD EPYC).", "r²SCAN relaxation, 6 runs (78 to 82 atoms): 31 to 88 s each on 16 vCPUs (AMD EPYC, Intel Xeon).", "r²SCAN single point, 6 runs (78 to 82 atoms): 6 to 10 s each on 16 vCPUs (AMD EPYC).", "HSE06 single point, 6 runs (78 to 82 atoms): 16 to 28 s each on 16 vCPUs (AMD EPYC)."]}